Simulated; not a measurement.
{"material": "Cmcm CrB(021) on P6₃/mmc WS₂(0001)", "family": "metals on semiconductors and insulators", "design": {"substrate": "WS2", "film": "CrB", "fit": 1}, "method": "One abrupt interface between two stoichiometric slabs in vacuum, at 0 K, with the film strained to the substrate. Indices are on the axes of each space group's standard setting. Each crystal was relaxed beforehand in r²SCAN+rVV10 in VASP. The learned potential PET-MAD ranked its faces and endings, and with D3 chose the arrangement, and but for magnetic metals and some other magnets set the film's thinning and inner displacements and each slab's far face, which DFT holds as they are. r²SCAN+rVV10 in our DFT code (PAW, 480 eV, dipole correction) relaxed up to 6 Å on each side of the interface, and the same atoms of each slab alone, for up to three pairs of endings. The values are those of the pair with the highest work of separation less the cost of its two cuts, which is the potential's less what the bare slabs gain in DFT. Band edges are those of the unstrained bulk crystals in HSE06, plus any spin–orbit shift from r²SCAN in VASP, lined up by the atoms' potentials in each slab's middle, and followed to the interface along any field there.", "check_against_measurements": {"summary": "The barriers were compared with published measurements on 249 pairs, whatever face was measured and with a pair's two barriers related by its measured gap, and were 0.45 eV off for electrons and 0.53 for holes (root mean square), with the largest misses on wide gaps. Their differences between two substrates under one metal beat predicting none, though for electrons only narrowly without the gaps of over 5 eV, but those between two metals on one substrate didn't: they were 0.44 eV off against 0.38, though 70% of those measured at 0.2 eV or more had the right sign. The works were compared with those of 62 pairs, mostly from liquid drops on ceramics or glass and then raised by 28% (the median by which the solid metals' calculated surface energies exceed their liquids' measured surface tensions), and were 0.76 J/m² too high on average, most of all on nitrides, SiC and diamond, and their differences were worse than predicting none (1.04 against 0.54 J/m²). The dipole is unchecked. Where two metals' barriers were calculated to differ by 0.65 eV or more, the measured difference was typically a third of that, so a ranking of metals is the calculation's, and may not hold in real contacts. The 25 electron barriers that were calculated at 0.6 eV or less, with 1.5 eV or more for holes, were 0.5 eV too low on average. About a fifth of the library was added after this comparison: most of its magnets, ordered alloys and semimetals, every crystal of over 24 atoms, and those with Pr, Nd or a noble gas. Eleven electron barriers with those metals, seven of them Cr's, were then 0.77 eV off, or 0.43 without Cr on BN, which was 2.2 eV too low. Three more were stopped unfinished.", "properties": {"electron barrier": {"bar": "missed, with an error in a change of substrate of 0.63 eV, against a bar of 0.40 and 1.31 for predicting no change", "least_change_taken_as_resolved": "0.65 eV"}, "hole barrier": {"bar": "missed, with an error in a change of substrate of 0.80 eV, against a bar of 0.40 and 1.71 for predicting no change", "least_change_taken_as_resolved": "0.8 eV"}}, "failed": {"a barrier's change between two metals on one substrate": "an error of 0.44 eV, against a bar of 0.40 and 0.38 for predicting no change", "work of separation": "an error in a change of 1.04 J/m², against a bar of 0.45 and 0.54 for predicting no change"}}, "known_limit": "Against measurements of liquid metals on crystals with a gap, this method's works of separation did worse than predicting no change. They are those of ideal, clean faces, and can be many times the measured ones, above all on diamond, SiC and nitrides.", "warnings": ["Nothing tests how far the two crystals would react in time, or whether this interface could be grown. Other faces, endings or oxygen contents can give very different values."], "substrate": {"formula": "WS2", "space_group": "P6_3/mmc", "lattice_lengths_A": [3.167, 3.167, 12.419], "face": "(0001)", "cells_in_the_ending": 1, "outer_planes_before_relaxing": "S, W at 1.6 Å", "on_the_relaxed_bare_face": "each element's outermost atom lies at a depth of 0.0 Å for S and 1.6 Å for W", "hse06_gap_eV": 1.5, "r2scan_rvv10_gap_without_spin_orbit_coupling_eV": 1.11, "spin_orbit_coupling_included": true, "bare_ionisation_energy_eV": 5.46, "bare_electron_affinity_eV": 3.95}, "film": {"formula": "CrB", "space_group": "Cmcm", "lattice_lengths_A": [2.905, 7.79, 2.899], "face": "(021)", "cells_in_the_ending": 1, "outer_planes_before_relaxing": "Cr₂, B at 1.0 Å, B at 1.5 Å, Cr₂ at 2.4 Å", "on_the_relaxed_bare_face": "each element's outermost atom lies at a depth of 0.0 Å for Cr and 0.7 Å for B", "note": "The lattice lengths are the unstrained crystal's, and the bare levels the strained film's.", "bare_work_function_eV": 4.8}, "fit": "5 cells of CrB(021) on 8 of WS₂(0001), with [31-2] along [11-20], in 69.5 Å² and 196 atoms; the film is strained by +1.5% and −2.9% in the plane and +0.4% along its normal", "values": {"electron_barrier_eV": 0.7, "hole_barrier_eV": 0.81, "work_of_separation_J_per_m2": 1.94, "shortest_distance_across_A": 2.21, "interface_dipole_eV": 0.15}, "standard_errors": {}, "definitions": {"electron_barrier_eV": "The substrate's conduction edge less the Fermi level.", "hole_barrier_eV": "The Fermi level less the substrate's valence edge.", "work_of_separation_J_per_m2": "The energy to part the interface into two relaxed slabs, with the film still strained.", "shortest_distance_across_A": "The shortest distance between an atom of the substrate and one of the film.", "interface_dipole_eV": "How far joining raises the film's levels against the substrate's, from where a common vacuum level puts them."}, "search": ["the learned potential PET-MAD, with D3's dispersion, relaxed 48 placings of 3 pairs of endings, and has a work of separation of 2.36 J/m² for this one", "WS₂ ends, before relaxing and in one cell of its face, in S, W at 1.6 Å", "CrB ends, before relaxing and in one cell of its face, in Cr₂, B at 1.0 Å, B at 1.5 Å, Cr₂ at 2.4 Å"], "other_endings": ["in the same DFT with CrB ending in B, Cr₂ at 0.9 Å, B at 1.8 Å, B at 2.3 Å, which ranks 0.97 J/m² behind: electron barrier 0.68 eV, hole barrier 0.82 eV, dipole +0.80 eV and work of separation 0.55 J/m², with a bare work function of 5.44 eV for CrB and B–S nearest across (its joined cell's furthest atom, of B, moved 0.23 Å)", "in the same DFT with CrB ending in B, B at 0.6 Å, Cr₂ at 1.4 Å, B at 2.3 Å, which ranks 1.13 J/m² behind: electron barrier 0.47 eV, hole barrier 1.03 eV, dipole +0.94 eV and work of separation 0.79 J/m², with a bare work function of 5.36 eV for CrB and B–S nearest across (its joined cell's furthest atom, of S, moved 1.88 Å; less sure, for a rearranged joined cell)"], "bonding": "shortest distance across 2.21 Å (Cr–S, the film's atom first); contacts within 1.17 times their covalent radii and 0.7 Å of both atoms' shortest: Cr–S 15.8 per nm² at 2.21–2.84 Å", "structure": {"cell_A": [[-6.335, 0.0, 0.0], [3.167, -10.972, 0.0], [0.0, 0.0, 48.0]], "symbols": "S W S S W S S W S S W S S W S S W S S W S S W S S W S S W S S W S S W S S W S S W S S W S S W S S W S S W S S W S S W S S W S S W S S W S S W S S W S S W S S W S S W S S W S S W S S W S S W S B B Cr Cr B B Cr Cr B B Cr Cr B B Cr Cr B B Cr Cr B B Cr Cr B B Cr Cr B B Cr Cr B B Cr Cr B B Cr Cr B B Cr Cr B B Cr Cr B B Cr Cr B B Cr Cr B B Cr Cr B B Cr Cr B B Cr Cr B B Cr Cr B B Cr Cr B B Cr Cr B B Cr Cr B B Cr Cr B B Cr Cr B B Cr Cr B B Cr Cr", "substrate_atoms": 96, "positions_from_the_learned_potential_A": [[0.0, -7.32, 6.87], [-1.58, -6.4, 8.43], [0.0, -7.31, 10.0], [-1.58, -6.4, 13.05], [0.0, -7.31, 14.61], [-1.58, -6.4, 16.17], [0.0, -7.31, 19.26], [-1.58, -6.4, 20.82], [0.0, -7.31, 22.38], [-1.55, -6.41, 25.56], [0.04, -7.33, 27.11], [-1.56, -6.53, 28.77], [-1.58, -4.57, 6.87], [-3.17, -3.66, 8.43], [-1.58, -4.57, 10.0], [-3.17, -3.66, 13.05], [-1.58, -4.57, 14.61], [-3.17, -3.66, 16.17], [-1.58, -4.57, 19.26], [-3.17, -3.66, 20.82], [-1.58, -4.57, 22.38], [-3.13, -3.69, 25.51], [-1.54, -4.59, 27.11], [-3.17, -3.59, 28.58], [-3.17, -1.83, 6.87], [-4.75, -0.92, 8.43], [-3.17, -1.83, 10.0], [-4.75, -0.91, 13.05], [-3.17, -1.83, 14.61], [-4.75, -0.91, 16.17], [-3.17, -1.83, 19.26], [-4.75, -0.91, 20.82], [-3.17, -1.83, 22.38], [-4.76, -0.91, 25.4], [-3.16, -1.79, 26.97], [-4.8, -0.88, 28.51], [-3.17, -7.32, 6.87], [1.58, -6.4, 8.43], [-3.17, -7.31, 10.0], [1.58, -6.4, 13.05], [-3.17, -7.31, 14.61], [1.58, -6.4, 16.17], [-3.17, -7.31, 19.26], [1.58, -6.4, 20.82], [-3.17, -7.31, 22.38], [1.58, -6.4, 25.51], [-3.19, -7.3, 27.06], [1.69, -6.33, 28.72], [-4.75, -4.57, 6.87], [-0.0, -3.66, 8.43], [-4.75, -4.57, 10.0], [0.0, -3.66, 13.05], [-4.75, -4.57, 14.61], [0.0, -3.66, 16.17], [-4.75, -4.57, 19.26], [0.0, -3.66, 20.82], [-4.75, -4.57, 22.38], [-0.01, -3.71, 25.48], [-4.76, -4.57, 27.05], [0.07, -3.6, 28.66], [0.0, -1.83, 6.87], [-1.58, -0.92, 8.43], [0.0, -1.83, 10.0], [-1.58, -0.91, 13.05], [0.0, -1.83, 14.61], [-1.58, -0.91, 16.17], [0.0, -1.83, 19.26], [-1.58, -0.91, 20.82], [0.0, -1.83, 22.38], [-1.59, -0.92, 25.39], [-0.02, -1.84, 26.96], [-1.56, -0.92, 28.56], [1.58, -10.06, 6.87], [-0.0, -9.14, 8.43], [1.58, -10.06, 10.0], [0.0, -9.14, 13.05], [1.58, -10.06, 14.61], [0.0, -9.14, 16.17], [1.58, -10.06, 19.26], [0.0, -9.14, 20.82], [1.58, -10.06, 22.38], [-0.02, -9.09, 25.46], [1.56, -10.09, 26.96], [0.01, -9.25, 28.62], [-1.58, -10.06, 6.87], [-3.17, -9.14, 8.43], [-1.58, -10.06, 10.0], [-3.17, -9.14, 13.05], [-1.58, -10.06, 14.61], [-3.17, -9.14, 16.17], [-1.58, -10.06, 19.26], [-3.17, -9.14, 20.82], [-1.58, -10.06, 22.38], [-3.19, -9.1, 25.43], [-1.61, -10.04, 26.97], [-3.22, -9.17, 28.54], [-2.57, -0.07, 41.13], [1.85, -9.93, 40.8], [-2.49, -10.05, 40.05], [-1.26, -0.87, 39.82], [1.96, -9.82, 39.06], [-3.17, -8.7, 38.53], [-2.5, -0.11, 37.7], [-3.18, -10.69, 37.52], [-3.14, -8.68, 36.74], [-1.29, -0.96, 36.19], [1.91, -9.91, 35.39], [-3.2, -0.75, 35.21], [-1.26, -0.93, 34.42], [-3.2, -10.75, 33.88], [-3.17, -8.75, 33.07], [1.21, -10.56, 32.87], [-3.16, -10.72, 32.11], [-1.94, -9.62, 31.47], [-1.29, -0.95, 30.83], [2.46, -9.44, 30.67], [-1.3, -8.85, 41.13], [-0.05, -7.74, 40.8], [1.94, -7.86, 40.05], [0.01, -9.65, 39.82], [0.06, -7.63, 39.06], [1.27, -6.51, 38.53], [-1.23, -8.88, 37.7], [1.26, -8.49, 37.52], [1.29, -6.48, 36.74], [-0.02, -9.74, 36.19], [0.01, -7.72, 35.39], [-1.93, -9.52, 35.21], [0.01, -9.7, 34.42], [1.23, -8.56, 33.86], [1.25, -6.55, 33.06], [-0.69, -8.36, 32.86], [1.27, -8.51, 32.09], [-3.86, -7.42, 31.49], [0.0, -9.74, 30.86], [0.54, -7.24, 30.59], [1.24, -4.46, 41.13], [-3.85, -3.35, 40.8], [-1.86, -3.47, 40.05], [-3.79, -5.26, 39.82], [-3.74, -3.24, 39.06], [-2.54, -2.12, 38.53], [-5.04, -4.5, 37.7], [-2.54, -4.1, 37.52], [-2.51, -2.09, 36.74], [-3.82, -5.35, 36.19], [-3.79, -3.33, 35.39], [0.6, -5.14, 35.21], [-3.79, -5.32, 34.42], [-2.57, -4.18, 33.87], [-2.54, -2.16, 33.08], [-4.49, -3.99, 32.88], [-2.51, -4.15, 32.1], [-1.36, -2.98, 31.47], [-3.84, -5.41, 30.86], [-3.34, -2.94, 30.7], [-3.2, -6.66, 41.13], [-1.95, -5.55, 40.8], [0.04, -5.66, 40.05], [-1.89, -7.45, 39.82], [-1.84, -5.43, 39.06], [-0.64, -4.31, 38.53], [-3.13, -6.69, 37.7], [-0.64, -6.3, 37.52], [-0.61, -4.29, 36.74], [-1.92, -7.54, 36.19], [-1.89, -5.52, 35.39], [-3.83, -7.33, 35.21], [-1.89, -7.51, 34.42], [-0.67, -6.36, 33.85], [-0.63, -4.35, 33.07], [-2.59, -6.17, 32.85], [-0.63, -6.32, 32.05], [0.56, -5.21, 31.48], [-1.92, -7.57, 30.88], [-1.37, -5.0, 30.56], [-0.67, -2.27, 41.13], [-5.75, -1.16, 40.8], [-3.76, -1.28, 40.05], [0.64, -3.06, 39.82], [-5.65, -1.04, 39.06], [-1.27, -10.9, 38.53], [-0.6, -2.3, 37.7], [-4.44, -1.91, 37.52], [-1.24, -10.87, 36.74], [0.61, -3.15, 36.19], [-5.69, -1.13, 35.39], [-1.3, -2.94, 35.21], [0.64, -3.13, 34.42], [-4.47, -1.98, 33.88], [-1.27, -10.95, 33.08], [-0.06, -1.79, 32.88], [-4.43, -1.94, 32.13], [-3.23, -0.83, 31.46], [0.6, -3.18, 30.87], [-5.19, -0.72, 30.69]], "relaxed_positions_A": [[0.0, -7.32, 6.87], [-1.58, -6.4, 8.43], [0.0, -7.31, 10.0], [-1.58, -6.4, 13.05], [0.0, -7.31, 14.61], [-1.58, -6.4, 16.17], [0.0, -7.31, 19.26], [-1.58, -6.4, 20.82], [0.0, -7.31, 22.38], [-1.53, -6.37, 25.6], [0.06, -7.32, 27.14], [-1.55, -6.54, 28.82], [-1.58, -4.57, 6.87], [-3.17, -3.66, 8.43], [-1.58, -4.57, 10.0], [-3.17, -3.66, 13.05], [-1.58, -4.57, 14.61], [-3.17, -3.66, 16.17], [-1.58, -4.57, 19.26], [-3.17, -3.66, 20.82], [-1.58, -4.57, 22.38], [-3.1, -3.69, 25.52], [-1.52, -4.56, 27.15], [-3.16, -3.54, 28.59], [-3.17, -1.83, 6.87], [-4.75, -0.92, 8.43], [-3.17, -1.83, 10.0], [-4.75, -0.91, 13.05], [-3.17, -1.83, 14.61], [-4.75, -0.91, 16.17], [-3.17, -1.83, 19.26], [-4.75, -0.91, 20.82], [-3.17, -1.83, 22.38], [-4.75, -0.87, 25.39], [-3.14, -1.76, 26.95], [-4.76, -0.86, 28.49], [-3.17, -7.32, 6.87], [1.58, -6.4, 8.43], [-3.17, -7.31, 10.0], [1.58, -6.4, 13.05], [-3.17, -7.31, 14.61], [1.58, -6.4, 16.17], [-3.17, -7.31, 19.26], [1.58, -6.4, 20.82], [-3.17, -7.31, 22.38], [1.59, -6.37, 25.53], [-3.17, -7.28, 27.07], [1.72, -6.32, 28.72], [-4.75, -4.57, 6.87], [-0.0, -3.66, 8.43], [-4.75, -4.57, 10.0], [0.0, -3.66, 13.05], [-4.75, -4.57, 14.61], [0.0, -3.66, 16.17], [-4.75, -4.57, 19.26], [0.0, -3.66, 20.82], [-4.75, -4.57, 22.38], [0.0, -3.69, 25.49], [-4.74, -4.54, 27.06], [0.1, -3.54, 28.66], [0.0, -1.83, 6.87], [-1.58, -0.92, 8.43], [0.0, -1.83, 10.0], [-1.58, -0.91, 13.05], [0.0, -1.83, 14.61], [-1.58, -0.91, 16.17], [0.0, -1.83, 19.26], [-1.58, -0.91, 20.82], [0.0, -1.83, 22.38], [-1.57, -0.89, 25.37], [0.01, -1.8, 26.94], [-1.54, -0.9, 28.55], [1.58, -10.06, 6.87], [-0.0, -9.14, 8.43], [1.58, -10.06, 10.0], [0.0, -9.14, 13.05], [1.58, -10.06, 14.61], [0.0, -9.14, 16.17], [1.58, -10.06, 19.26], [0.0, -9.14, 20.82], [1.58, -10.06, 22.38], [0.01, -9.05, 25.45], [1.58, -10.06, 26.95], [0.03, -9.25, 28.63], [-1.58, -10.06, 6.87], [-3.17, -9.14, 8.43], [-1.58, -10.06, 10.0], [-3.17, -9.14, 13.05], [-1.58, -10.06, 14.61], [-3.17, -9.14, 16.17], [-1.58, -10.06, 19.26], [-3.17, -9.14, 20.82], [-1.58, -10.06, 22.38], [-3.17, -9.06, 25.43], [-1.58, -10.01, 26.96], [-3.19, -9.16, 28.55], [-2.58, -0.1, 41.15], [1.84, -9.96, 40.83], [-2.51, -10.08, 40.07], [-1.27, -0.9, 39.84], [1.94, -9.85, 39.08], [-3.18, -8.73, 38.56], [-2.52, -0.14, 37.73], [-3.19, -10.71, 37.54], [-3.16, -8.7, 36.77], [-1.3, -0.99, 36.21], [1.9, -9.94, 35.42], [-3.22, -0.78, 35.25], [-1.28, -0.95, 34.44], [-3.22, -10.78, 33.88], [-3.19, -8.77, 33.09], [1.19, -10.58, 32.89], [-3.18, -10.73, 32.11], [-1.95, -9.63, 31.48], [-1.3, -0.99, 30.86], [2.45, -9.44, 30.68], [-1.31, -8.88, 41.15], [-0.06, -7.77, 40.83], [1.92, -7.89, 40.07], [-0.01, -9.68, 39.84], [0.04, -7.66, 39.08], [1.25, -6.54, 38.56], [-1.25, -8.91, 37.73], [1.24, -8.52, 37.54], [1.28, -6.51, 36.77], [-0.04, -9.77, 36.21], [-0.0, -7.74, 35.42], [-1.95, -9.56, 35.24], [-0.01, -9.73, 34.44], [1.21, -8.58, 33.87], [1.24, -6.57, 33.08], [-0.71, -8.38, 32.88], [1.25, -8.52, 32.09], [-3.86, -7.42, 31.49], [-0.02, -9.76, 30.86], [0.54, -7.22, 30.61], [1.22, -4.49, 41.15], [-3.87, -3.38, 40.83], [-1.88, -3.5, 40.07], [-3.81, -5.29, 39.84], [-3.76, -3.27, 39.08], [-2.55, -2.15, 38.56], [-5.05, -4.52, 37.73], [-2.56, -4.13, 37.54], [-2.52, -2.12, 36.77], [-3.84, -5.38, 36.21], [-3.81, -3.36, 35.42], [0.58, -5.17, 35.24], [-3.81, -5.34, 34.44], [-2.58, -4.2, 33.89], [-2.55, -2.18, 33.1], [-4.51, -4.01, 32.9], [-2.53, -4.16, 32.12], [-1.35, -3.01, 31.48], [-3.85, -5.42, 30.89], [-3.32, -2.94, 30.71], [-3.21, -6.68, 41.15], [-1.97, -5.57, 40.83], [0.02, -5.69, 40.07], [-1.91, -7.48, 39.84], [-1.86, -5.46, 39.08], [-0.65, -4.34, 38.56], [-3.15, -6.72, 37.73], [-0.66, -6.33, 37.54], [-0.62, -4.32, 36.77], [-1.94, -7.57, 36.21], [-1.9, -5.55, 35.42], [-3.85, -7.37, 35.24], [-1.91, -7.53, 34.44], [-0.68, -6.39, 33.87], [-0.64, -4.38, 33.09], [-2.61, -6.19, 32.87], [-0.64, -6.33, 32.07], [0.56, -5.21, 31.48], [-1.93, -7.59, 30.88], [-1.39, -5.03, 30.6], [-0.68, -2.3, 41.15], [-5.77, -1.19, 40.83], [-3.78, -1.3, 40.07], [0.63, -3.09, 39.84], [-5.66, -1.07, 39.08], [-1.28, -10.92, 38.56], [-0.62, -2.33, 37.73], [-4.46, -1.94, 37.54], [-1.26, -10.9, 36.77], [0.6, -3.18, 36.21], [-5.71, -1.16, 35.42], [-1.32, -2.98, 35.25], [0.62, -3.15, 34.44], [-4.48, -2.0, 33.89], [-1.28, -10.96, 33.09], [-0.08, -1.82, 32.89], [-4.44, -1.96, 32.12], [-3.23, -0.84, 31.46], [0.59, -3.2, 30.88], [-5.19, -0.7, 30.7]], "largest_force_eV_per_A": 0.034}, "run_times": ["structure search with the learned potential PET-MAD and D3 (196 atoms): 360 s on 16 vCPUs (AMD EPYC).", "r²SCAN+rVV10 potentials and edges of a bulk crystal in our DFT code (6 atoms): 7 s on 16 vCPUs (AMD EPYC).", "HSE06 band edges of a bulk crystal in our DFT code (6 atoms): 10 s on 16 vCPUs (AMD EPYC).", "r²SCAN+rVV10 relaxation of a slab in our DFT code, 7 runs (96 to 196 atoms): 81 to 1,186 s each on 16 vCPUs (Intel Xeon).", "r²SCAN+rVV10 single point of a slab in our DFT code, 3 runs (196 atoms): 270 to 687 s each on 60 vCPUs (AMD EPYC, Intel Xeon).", "r²SCAN+rVV10 single point of a slab in our DFT code, 4 runs (96 to 100 atoms): 65 to 265 s each on 16 vCPUs (Intel Xeon)."]}